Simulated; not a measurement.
{"series": "Adsorption of SiHCl3 on metals with adsorbed O", "what_changes": "the metal, with its usual cover of O", "about": "These values are gathered from the members' own records, and the series may have further members that aren't given here. A pair of members is compared in the methods that have both. The methods disagree on it if two put it in opposite orders, each by more than any stated margin, and it's otherwise too close to tell if one is within that margin. Signs are counted likewise. A percentage is null where the mean size is within the margin. Agreement between methods doesn't show that they're right.", "quantities": [{"quantity": "adsorption energy, in eV", "methods_and_checks": ["Plane-wave PAW DFT, with one adsorbate in a periodic slab's cell. A learned potential proposed the poses, r²SCAN+rVV10 relaxed the best, and the other functionals took its lowest structure, which they relaxed again on metals and left as it was elsewhere, so another form may be lower in them. Each value is for the lowest structure found in which the adsorbate stays whole, counted from the clean slab and the free adsorbate, and is negative for binding. A member that reacted in every start, or in effect in its lowest structure, is missing. Reactions weren't searched for and no barrier was calculated, so a member with no remark on a lower product may be only metastable too. Members can also differ in their cell, as each one's coverage shows, and unlike surfaces in their slab's thickness and in how fully they're ended."], "members": [{"member": "Mo(110), with half a layer of O in threefold hollows (2×1)", "note": "0.9 per nm²; no bond to the surface; the search also met a lower product of a reaction, at -2.03 eV in r²SCAN+rVV10; its class is unchecked against measurements", "r²SCAN+rVV10": -0.56, "rev-vdW-DF2": -0.45, "vdW-DF2": -0.43}, {"member": "Ru(0001), with a quarter layer of O in hcp hollows (2×2)", "note": "1.0 per nm²; Si bonded to the surface's O at 1.67 Å; the search also met a lower product of a reaction, at -2.98 eV in r²SCAN+rVV10; its class is unchecked against measurements; its own record has a doubt. ", "r²SCAN+rVV10": -1.5, "vdW-DF2": -0.67}, {"member": "W(110), with half a layer of O in threefold hollows (2×1)", "note": "0.9 per nm²; no bond to the surface; the search also met a lower product of a reaction, at -1.66 eV in r²SCAN+rVV10; its class is unchecked against measurements", "r²SCAN+rVV10": -0.51, "rev-vdW-DF2": -0.42, "vdW-DF2": -0.4}, {"member": "Ir(111), with a quarter layer of O in fcc hollows (2×2)", "note": "1.0 per nm²; Si bonded to the surface's Ir at 2.46 Å, with 2 Si–Cl bonds much stretched; the search also met a lower product of a reaction, at -3.18 eV in r²SCAN+rVV10; its class is unchecked against measurements; its own record has a doubt", "r²SCAN+rVV10": -1.23, "rev-vdW-DF2": -1.13}], "agreement": {"margin": 0.05, "all methods": {"on_each_member's_sign": {"agree": 4, "disagree": 0}, "on_each_pair's_order": {"agree": 4, "disagree": 0, "too_close_to_tell": 1}}, "rev-vdW-DF2 against r²SCAN+rVV10": {"on_each_member's_sign": {"agree": 3, "disagree": 0}, "on_each_pair's_order": {"agree": 2, "disagree": 0, "too_close_to_tell": 1}, "mean_difference": 0.1, "mean_absolute_difference_as_percent_of_the_mean_size": 13.0, "mean_absolute_difference_in_changes_between_members_as_percent_of_their_mean_size": 2.8}, "vdW-DF2 against r²SCAN+rVV10": {"on_each_member's_sign": {"agree": 3, "disagree": 0}, "on_each_pair's_order": {"agree": 2, "disagree": 0, "too_close_to_tell": 1}, "mean_difference": 0.357, "mean_absolute_difference_as_percent_of_the_mean_size": 41.6, "mean_absolute_difference_in_changes_between_members_as_percent_of_their_mean_size": 72.7}}}]}